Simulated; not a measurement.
{"property": "local vibrational modes of a defect", "host": "β-Si₃N₄", "formula": "Si3N4", "defect": "C on a site of Si paired with O on a site of N", "symbol": "C_Si–O_N", "charge": "0", "space_group_of_the_host": "P6_3/m", "series": ["Local modes of C on a site of Si paired with another defect, in β-Si₃N₄", "Local modes of C_Si–O_N in β-Si₃N₄, by charge", "Local modes of C_Si–O_N(0) across hosts"], "method": "Every value is calculated by DFT, and not measured, in the plane-wave PAW program VASP 6.6.1, and is in the meta-GGA r²SCAN unless it's under another method's name. The cell has 84 sites, on the lattice of r²SCAN in our DFT code, with one mean-value k-point, a cutoff of 500 eV and the PAW files C_GW_new, N_GW_new, O_GW_new and Si. Each run began with a rough one in PBEsol. The form and spin that it starts from were the lowest at this charge in HSE06, in a search of many sites, shapes and spins in our DFT code, on an earlier build, in which this charge is stable for some Fermi levels. That leaves out states whose carrier spreads into the host's bands. Such a search misses a lower form in about 4% of cases. r²SCAN relaxed that start, and moved each light atom (C#2 and O#1) by ±0.02 Å along three axes. The other force constants began as the perfect supercell's in r²SCAN, with guessed springs for new bonds. Those that a local mode needs were then calculated, by further moves along it, until at least 95% of it lay along calculated moves. That analysis is by our own code. To compare methods, the screened hybrid HSE06 and the GGAs PBEsol and RPBE were each set to relax the defect in that cell, and to move it there along the highest of those modes, up to three (only the highest of a degenerate set), allowing for a small change in their shape. All keep that one lattice. Each method's own would change its values. There is no dispersion term, spin–orbit coupling, temperature or zero-point expansion of the lattice.", "lab_check": "For modes of heavier atoms, r²SCAN passed a check against 45 measured lines in semiconductors, with none in an oxide. It found no mode for one. Its harmonic values of the rest were 2.0% off on average and 9% at worst, and its changes between defects in one host were 8% off, with the right sign in 269 of the 270 that were over 3%. HSE06 was about 2% off, and PBEsol and RPBE 3 to 4% too low. Over both H and heavier atoms, 45 isotope shifts were 4.6% off. Most of the measured lines were read in abstracts, reviews and tables, and no mode in a gap of the host's bands was among them.", "known_error": "In 95 defects in oxides, nitrides and other crystals with wide gaps, a cell of about twice this size changed local modes by 0.5% on average and 2.6% at most, but for one that relaxed otherwise. A 2×2×2 k-mesh changed those of about 120 defects by 0.2% on average and 3% at most. Harder PAW files at 950 eV changed 115 defects' modes by 0.5% on average and 7% at most. Moving every atom changed three defects' by at most 0.2%. A mode near a band's edge can count as local in one cell and not in another, and one can be missed if it's weakly localised, above all in a gap, or if it lies mostly on a displaced neighbour. Under 1,000 cm⁻¹ HSE06's values, which come from its forces, are now and then rough. ", "definitions": "A local mode here lies outside the perfect crystal's phonon bands (over 1% above their top, or in a gap and 2.5% clear of them), and has at least 30% of its kinetic energy on the light atoms and their neighbours. The defect's other atoms may have modes of their own, which are given apart, and only where they were calculated and lie over 2% above the bands. The point group is that of the atoms within about 3 Å of the defect, to 0.05 Å. Modes that it makes degenerate are given as one, at their mean, since the cell's shape and its k-points can split them, and can lower the point group too. Wavenumbers are harmonic unless they're called anharmonic, and are for each element's commonest isotope. Whether a mode shows in infrared absorption or Raman scattering isn't calculated. A light atom's force constants and own wavenumbers are with every other atom held, along its three principal axes, and aren't lines of a spectrum. Its quartiles are those of the wavenumbers among which its kinetic energy along that axis is shared once all atoms move. Inside the host's bands these are rough, since they rest mostly on the perfect crystal's force constants, and are no sharp lines. A small v is a vacancy.", "structure_in_r²SCAN": {"shape": "One O lies on a 3-fold site of N, with 2 Si at 1.64 Å. One C lies 0.85 Å from a 4-fold site of Si, with 3 N at 1.44 to 1.47 Å. Those two atoms are 2.81 Å apart.", "point_group": "Cs", "atoms_Å": {"O#1": "0.000 0.000 0.000", "C#2": "2.318 -1.583 0.002", "N#3": "2.934 -0.280 0.003", "N#4": "1.791 -2.100 1.277", "N#5": "1.792 -2.094 -1.276", "Si#6": "0.349 1.600 0.005", "Si#7": "-1.432 -0.798 0.003"}, "largest_force_left_eV/Å": 0.005}, "electrons_in_r²SCAN": {"net_spin_μB": 1, "moments_in_the_atoms'_spheres_μB": {"C#2": 0.46}, "least_gap_within_one_spin_at_the_k_point_eV": 2.41, "energies_of_other_net_spins_above_it_unrelaxed_eV": {"3 μB": 5.04}}, "top_of_the_host's_phonon_bands_in_r²SCAN": "1121 cm⁻¹, from the force constants of a perfect cell of 168 sites. Those lack the long-range field of the longest longitudinal optical waves, which may lie higher, or in a gap. Without that field a gap among the optical bands can also close, and a mode in it then isn't listed.", "local_modes": [{"r²SCAN_wavenumber_cm⁻¹": 1159, "degeneracy": 1, "lies": "3% above the host's phonon bands, but so near them that the longest longitudinal optical waves, which the cell lacks, may reach it", "motion": "It mainly stretches N#3–C#2.", "shares_of_its_kinetic_energy": {"C#2": 0.55, "N#3": 0.24, "N#5": 0.04, "N#4": 0.04}, "moves_for_a_longest_of_1": {"O#1": "0.04 0.06 0.00", "C#2": "-0.44 -0.90 -0.02", "N#3": "0.28 0.54 0.01", "N#4": "0.08 0.22 -0.03", "N#5": "0.09 0.23 0.05"}, "changes_of_bonds_with_those_moves": {"C#2–N#3": 1.61, "C#2–N#5": -0.64, "C#2–N#4": -0.59}, "direction_of_C#2's_move": "89° from the c axis", "isotopes_in_r²SCAN": [{"change": "¹³C in place of ¹²C at C#2", "wavenumber_cm⁻¹": 1135, "shift_cm⁻¹": -23.5}, {"change": "¹⁵N in place of ¹⁴N at N#3", "wavenumber_cm⁻¹": 1150, "shift_cm⁻¹": -8.5}], "by_method_cm⁻¹": {"r²SCAN": 1159, "HSE06": 1193, "PBEsol": 1185, "RPBE": 1164}, "methods'_range_as_%_of_their_mean": 2.9}], "light_atoms_in_r²SCAN": [{"atom": "C#2", "neighbours_Å": {"N#3": 1.441, "N#5": 1.473, "N#4": 1.474}, "principal_axes": [{"axis": "0.43 0.90 0.00", "force_constant_eV/Å²": 42.2, "own_wavenumber_cm⁻¹": 978, "quartiles_cm⁻¹": [740, 1160, 1160]}, {"axis": "0.00 0.01 -1.00", "force_constant_eV/Å²": 34.3, "own_wavenumber_cm⁻¹": 882, "quartiles_cm⁻¹": [680, 940, 1080]}, {"axis": "0.90 -0.43 0.00", "force_constant_eV/Å²": 6.7, "own_wavenumber_cm⁻¹": 390, "quartiles_cm⁻¹": [330, 380, 440]}]}, {"atom": "O#1", "neighbours_Å": {"Si#6": 1.638, "Si#7": 1.64}, "angle_between_them_°": 131, "principal_axes": [{"axis": "-0.60 -0.80 0.00", "force_constant_eV/Å²": 46.5, "own_wavenumber_cm⁻¹": 889, "quartiles_cm⁻¹": [920, 940, 1040]}, {"axis": "-0.80 0.60 0.01", "force_constant_eV/Å²": 16.4, "own_wavenumber_cm⁻¹": 528, "quartiles_cm⁻¹": [310, 490, 700]}, {"axis": "0.00 -0.01 1.00", "force_constant_eV/Å²": 7.61, "own_wavenumber_cm⁻¹": 360, "quartiles_cm⁻¹": [270, 330, 390]}]}], "bonds_by_method_Å": {"mean from C#2 to N#3, N#5 and N#4": {"r²SCAN": 1.463, "HSE06": 1.455, "PBEsol": 1.442, "RPBE": 1.455}, "mean from O#1 to Si#6 and Si#7": {"r²SCAN": 1.639, "HSE06": 1.637, "PBEsol": 1.645, "RPBE": 1.648}}, "host_crystal": {"primitive_cell_Å": ["0.0000 0.0000 -2.9061", "3.8027 -6.5865 0.0000", "-7.6055 0.0000 0.0000"], "supercell_matrices": {"84 sites": [[2, 1, 0], [2, -1, -1], [-2, 0, -1]]}}, "run_times": ["r²SCAN relaxation, force constants and local modes, in VASP, in the small cell (84 atoms): 2,715 s on 16 vCPUs (AMD EPYC).", "HSE06 relaxation and displacements, in VASP, in the small cell (84 atoms): 795 s on 32 vCPUs (AMD EPYC).", "PBEsol relaxation and displacements, in VASP, in the small cell (84 atoms): 342 s on 16 vCPUs (AMD EPYC).", "RPBE relaxation and displacements, in VASP, in the small cell (84 atoms): 529 s on 16 vCPUs (AMD EPYC).", "r²SCAN single point at another spin, in VASP, in the small cell (84 atoms): 150 s on 16 vCPUs (AMD EPYC)."]}